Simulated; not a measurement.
{"title": "Diffusion of I through Ta₄N₅, as an interstitial", "series": ["I in conducting nitrides, between the sites", "Light impurities in Ta₄N₅, between the sites"], "method": "Plane-wave PAW DFT in VASP 6.6.1, in a neutral periodic cell of the ideal crystal, of fixed size, with no spin–orbit coupling. The supercells have no spin, though PBEsol tested the guest's main structures for a moment. The learned potentials PET-MAD-S 1.6 and PET-OMat-S 1.0 proposed structures and shaped the optimiser's steps, and give none of the values. r²SCAN relaxed them with quicker settings: a coarse 2×2×2 k-mesh, a smearing of 0.2 eV, a cutoff of 400 eV, and softer PAW datasets, some with fewer semicore shells. Those also gave the guest's force constants, by central differences with the host held still. Its final energies are single points at 500 eV, with the recommended or harder datasets, on a 5×5×5 mesh in the coarse mesh's density (Harris's energy), extrapolated from a smearing of 0.1 eV to none. For those each structure was given any symmetry that it had within 0.1 Å, and stretched to those datasets' lattice, which was relaxed at 800 eV. r²SCAN+rVV10, PBEsol and RPBE gave single points at those structures on the coarse mesh, stretched to each one's own lattice (for r²SCAN+rVV10 only to first order, by the pressure), and take r²SCAN's correction for the mesh and its force constants. Each relaxed its own gases and elements.", "search": "Between them the potentials found 132 forms and tried 471 paths. r²SCAN's runs on those that could matter numbered 111 for single points, 1 for relaxations and 8 for searches for saddles. Each new saddle that converged was followed down to its ends. Twenty random cases were searched again, harder and from another seed but with the same potentials. They gave no path that was over 0.02 eV (1%) lower. The guest may push out a host atom that stays near, but the crystal has no other defect. In a real film, grain boundaries are often much faster than the lattice.", "definitions": "A migration barrier is the highest saddle of the lowest path found on which the guest can travel without end in those directions, over its lowest form. Directions are on the conventional cell's three axes. The diffusivity is a lone interstitial's, from harmonic transition-state theory for each hop found, summed over the crystal's network of them. It counts only the guest's own vibrations, and leaves out the host's, tunnelling, recrossing, expansion, melting and changes of phase. The theory fails where a barrier is under a few kT, and an error of 0.1 eV is 0.75 decades at 400 °C. The activation energy and D₀ are those of the tangent to ln D against 1/kT. The permeability is the interstitials' steady flux times a film's thickness, with 1 bar of each named gas on one side and no guest on the other. It assumes a dilute solution, surfaces in equilibrium with the gases, and that no compound of the guest forms, so under a reactive gas it's only a coefficient, to be scaled down to the guest's real activity. A relaxation volume is the defect's swelling of the crystal at a fixed shape: the rise in the cell's pressure times its volume, over the bulk modulus for an even scaling of the perfect crystal. A free crystal's can differ much where the crystal is anisotropic or its atoms shift under pressure, and a small one even in sign. The strain energy is roughly what the even swelling would release, and hasn't been taken off.", "known_errors": "We found no sound measurement for this sort of guest and host, so these values are unchecked. In tests, a still finer mesh moved barriers by up to 0.04 eV (3%) in eight cases, harder datasets at 600 eV by up to 0.01 eV (1%) in six, and a self-consistent density by as much in five. The fine mesh's own correction can be 0.2 eV (about 10%), so the path that the coarse one chose may not be quite the lowest. The cell's size wasn't tested. Relaxation volumes come from the coarse mesh, and were up to 12% off for five interstitials, and probably about 20% for copper's vacancy, though one doubtful test gave 50%. A hop that seemed to lie well under the highest had only one single point, which can miss its top.", "doubts": ["Some of these results are doubtful; see the notes after them."], "host": {"name": "Ta₄N₅", "structure": "rock salt with ordered vacancies on a fifth of the metal sites", "space_group": "I4/m (87)", "r²SCAN lattice constants, Å": [6.871, 6.871, 4.273], "r²SCAN bulk modulus, under a uniform stretch with no relaxation, GPa": 336, "supercell": "135 sites, about 13 Å or more from their images", "formation energy, eV per atom": {"r²SCAN": -1.24, "r²SCAN+rVV10": -1.31, "PBEsol": -1.26, "RPBE": -0.89}, "r²SCAN mean Bader charges, e": {"Ta": 2.13, "N": -1.7}}, "traps": "In r²SCAN, the N vacancy binds this guest by 4.37 eV. That vacancy isn't a plain one: with the guest a host atom leaves its site. In r²SCAN, the Ta vacancy binds this guest by 1.54 eV. That vacancy isn't a plain one: with the guest a host atom leaves its site. With vacancies in equilibrium, r²SCAN has at most about 10^-13 of the guests as interstitials at 400 °C. So a measured diffusivity would be that much lower, unless the guest moves faster with vacancies, which wasn't calculated. Such traps lower the effective diffusivity, but not the steady permeation by interstitials.", "values": {"migration barrier along [0 0 1], eV": {"static": {"r²SCAN": 3.14, "r²SCAN+rVV10": 3.32, "PBEsol": 3.29, "RPBE": 2.78}, "with zero-point energies": {"r²SCAN": 3.13, "r²SCAN+rVV10": 3.31, "PBEsol": 3.28, "RPBE": 2.76}}, "migration barrier in all three dimensions, eV": {"static": {"r²SCAN": 5.23, "r²SCAN+rVV10": 5.4, "PBEsol": 5.45, "RPBE": 4.9}, "with zero-point energies": {"r²SCAN": 5.22, "r²SCAN+rVV10": 5.38, "PBEsol": 5.44, "RPBE": 4.88}}, "agreement": "r²SCAN, r²SCAN+rVV10, PBEsol and RPBE put the lowest static barrier from 2.78 to 3.32 eV, a spread of 17% of r²SCAN's value.", "diffusivity in the fastest direction": {"direction, in r²SCAN at 400 °C": "along [0 0 1]", "log₁₀ D, with D in m²/s": {"100 °C": {"r²SCAN": -48.3, "r²SCAN+rVV10": -50.7, "PBEsol": -50.3, "RPBE": -43.3}, "400 °C": {"r²SCAN": -29.4, "r²SCAN+rVV10": -30.7, "PBEsol": -30.5, "RPBE": -26.6}, "800 °C": {"r²SCAN": -20.6, "r²SCAN+rVV10": -21.5, "PBEsol": -21.3, "RPBE": -18.9}}, "activation energy at 400 °C, eV": {"r²SCAN": 3.14, "r²SCAN+rVV10": 3.32, "PBEsol": 3.29, "RPBE": 2.77}, "log₁₀ D₀ at 400 °C, with D₀ in m²/s": {"r²SCAN": -5.9, "r²SCAN+rVV10": -5.9, "PBEsol": -5.9, "RPBE": -5.9}}, "diffusivity in the slowest direction": {"direction, in r²SCAN at 400 °C": "within the (0 0 1) plane", "log₁₀ D, with D in m²/s": {"100 °C": {"r²SCAN": -76.1, "r²SCAN+rVV10": -78.4, "PBEsol": -79.1, "RPBE": -71.6}, "400 °C": {"r²SCAN": -44.6, "r²SCAN+rVV10": -45.9, "PBEsol": -46.3, "RPBE": -42.2}, "800 °C": {"r²SCAN": -30.1, "r²SCAN+rVV10": -30.8, "PBEsol": -31.1, "RPBE": -28.5}}, "activation energy at 400 °C, eV": {"r²SCAN": 5.23, "r²SCAN+rVV10": 5.4, "PBEsol": 5.45, "RPBE": 4.9}, "log₁₀ D₀ at 400 °C, with D₀ in m²/s": {"r²SCAN": -5.5, "r²SCAN+rVV10": -5.5, "PBEsol": -5.5, "RPBE": -5.5}}, "log₁₀ of the permeability in the fastest direction, in atoms m⁻¹ s⁻¹": {"under I₂": {"100 °C": {"r²SCAN": -151.3, "r²SCAN+rVV10": -149.0, "PBEsol": -146.1, "RPBE": -148.2}, "400 °C": {"r²SCAN": -76.3, "r²SCAN+rVV10": -75.0, "PBEsol": -73.4, "RPBE": -74.6}, "800 °C": {"r²SCAN": -41.4, "r²SCAN+rVV10": -40.6, "PBEsol": -39.6, "RPBE": -40.4}}, "under HI and H₂": {"100 °C": {"r²SCAN": -153.0, "r²SCAN+rVV10": -150.5, "PBEsol": -147.9, "RPBE": -149.4}, "400 °C": {"r²SCAN": -77.4, "r²SCAN+rVV10": -76.1, "PBEsol": -74.6, "RPBE": -75.4}, "800 °C": {"r²SCAN": -42.3, "r²SCAN+rVV10": -41.5, "PBEsol": -40.6, "RPBE": -41.1}}}}, "the lowest form, in r²SCAN": {"form": "The guest lies 1.58 Å from the nearest site, which is one of N. Site with no atom of its own within 0.7 Å: N (1.6 Å from the guest). An atom of N (2.5 Å from the guest) lies off the sites, or shares one.", "guest's nearest atoms' distances, Å": {"N": [2.48, 2.48, 2.48, 2.48, 2.54, 2.8], "Ta": [2.64, 2.64, 2.64, 2.64]}, "guest's Bader charge, e": 0.02, "guest's Bader volume, Å³": 17.4, "quanta of the guest's vibrations, meV": [27, 27, 32], "relaxation volume, Å³": 17.1, "strain energy of the fixed cell, eV": 0.2, "atoms around the guest (x y z from it, Å)": "N -2.29 0.71 -0.61; N -0.71 -2.29 -0.61; N 0.71 2.29 -0.61; N 2.29 -0.71 -0.61; N 0.00 0.00 2.54; Ta -0.72 -1.89 1.70; Ta -1.89 0.72 1.70; Ta 1.89 -0.72 1.70; Ta 0.72 1.89 1.70; N 0.00 0.00 -2.80; Ta -2.84 -1.57 -0.58; Ta -1.57 2.84 -0.58; Ta 1.57 -2.84 -0.58; Ta 2.84 1.57 -0.58; N 1.28 -2.79 1.55; N -1.28 2.79 1.55; N 2.79 1.28 1.55; N -2.79 -1.28 1.55; Ta -0.74 -1.97 -2.78; Ta -1.97 0.74 -2.78; Ta 1.97 -0.74 -2.78; Ta 0.74 1.97 -2.78"}, "the highest saddle for travel along [0 0 1], in r²SCAN": {"on a hop in which": "an atom of N moves 1.99 Å", "form": "The guest lies 1.02 Å from the nearest site, which is one of N. Site with no atom of its own within 0.7 Å: N (1.0 Å from the guest). An atom of N (2.5 Å from the guest) lies off the sites, or shares one.", "guest's nearest atoms' distances, Å": {"N": [2.5, 2.61, 2.61, 2.67, 2.73, 3.16, 3.19], "Ta": [2.66, 2.66, 2.72, 2.81]}, "guest's Bader charge, e": -0.25, "guest's Bader volume, Å³": 21.5, "quanta of the guest's vibrations, meV": [20, 27, 28], "relaxation volume, Å³": 29.5, "strain energy of the fixed cell, eV": 0.6, "atoms around the guest (x y z from it, Å)": "N 1.85 0.69 1.53; N -0.60 -2.27 -1.15; N -2.22 0.77 -1.16; Ta -0.87 -2.26 1.10; Ta -2.22 0.98 1.10; N 2.36 -0.61 -1.09; Ta 0.93 2.34 1.05; N 0.81 2.34 -1.16; Ta 2.34 -1.11 1.09; N -2.74 -1.22 1.00; N 0.09 0.06 -3.19; N -1.21 2.87 0.99; N 1.27 -2.85 1.00; Ta -2.72 -1.50 -1.16; Ta 1.61 -2.76 -1.18; Ta -1.47 2.88 -1.16"}, "the highest saddle for travel in all three dimensions, in r²SCAN": {"on a hop in which": "an atom of Ta moves 2.97 Å and the guest moves 2.18 Å", "form": "The guest lies 1.47 Å from the nearest site, which is one of N. Site with no atom of its own within 0.7 Å: Ta (1.7 Å from the guest). An atom of Ta (2.7 Å from the guest) lies off the sites, or shares one.", "guest's nearest atoms' distances, Å": {"N": [2.03, 2.04]}, "guest's Bader charge, e": 0.52, "guest's Bader volume, Å³": 18.0, "quanta of the guest's vibrations, meV": [18, 29, 31], "relaxation volume, Å³": 28.6, "strain energy of the fixed cell, eV": 0.57, "atoms around the guest (x y z from it, Å)": "N -1.75 -1.02 -0.06; N 1.83 0.84 0.32; Ta 1.10 0.60 -2.35; Ta 1.18 0.49 2.35; Ta 1.60 -1.89 -1.02; N -0.90 1.22 -2.33; N -0.82 1.21 2.38; N 0.50 -1.57 2.32; N 0.27 -1.56 -2.46; Ta -1.56 -0.80 2.35; Ta -1.69 -0.82 -2.35; N -0.12 3.27 0.04; N -0.01 -3.38 -0.06; N -2.90 1.82 0.04; Ta 2.04 2.82 0.05"}, "path": {"about": "These hops can be repeated without end, with any steps between forms that differ by under 0.35 Å, which are taken to have no barrier and aren't listed. Energies here are r²SCAN's with the quicker settings, which can be 0.1 eV or more off, over form A, which is the lowest. A form with no energy wasn't fully relaxed in DFT, and its shape may be a learned potential's.", "forms": {"A": {"energy, eV": 0.0, "form": "The guest lies 1.58 Å from the nearest site, which is one of N. Site with no atom of its own within 0.7 Å: N (1.6 Å from the guest). An atom of N (2.5 Å from the guest) lies off the sites, or shares one.", "guest's nearest atoms' distances, Å": {"N": [2.48, 2.48, 2.48, 2.48, 2.54, 2.8], "Ta": [2.64, 2.64, 2.64, 2.64]}}, "B": {"energy, eV": null, "form": "The guest lies 1.34 Å from the nearest site, which is one of N. Site with no atom of its own within 0.7 Å: N (1.3 Å from the guest). An atom of N (2.7 Å from the guest) lies off the sites, or shares one.", "guest's nearest atoms' distances, Å": {"N": [2.51, 2.52, 2.63, 2.64, 2.65, 3.0], "Ta": [2.65, 2.65, 2.71, 2.72, 3.23]}}, "C": {"energy, eV": null, "form": "The guest lies 0.76 Å from the nearest site, which is one of N. Sites with no atom of their own within 0.7 Å: N (0.8 Å from the guest), N (3.2 Å from the guest). An atom of N (2.6 Å from the guest) lies off the sites, or shares one. An atom of N (3.9 Å from the guest) lies off the sites, or shares one.", "guest's nearest atoms' distances, Å": {"N": [2.62, 2.75, 2.76, 2.81, 2.81, 3.13, 3.2, 3.21], "Ta": [2.63, 2.64, 2.7, 2.72]}}, "D": {"energy, eV": null, "form": "The guest lies 0.95 Å from the nearest site, which is one of N. Sites with no atom of their own within 0.7 Å: N (1.0 Å from the guest), N (3.3 Å from the guest). An atom of N (2.6 Å from the guest) lies off the sites, or shares one. An atom of N (3.9 Å from the guest) lies off the sites, or shares one.", "guest's nearest atoms' distances, Å": {"N": [2.63, 2.63, 2.65, 2.68, 2.69, 3.23, 3.25, 3.27, 3.29], "Ta": [2.65, 2.66, 2.72, 2.74, 3.36]}}}, "hops": [{"from": "A", "to": "B", "top, eV": null, "note": "No saddle was shown to join these forms. The path is a learned potential's or a straight one, which DFT checked only by single points."}, {"from": "B", "to": "C", "in which": "an atom of N moves 1.99 Å", "top, eV": 2.94}, {"from": "D", "to": "D", "top, eV": null, "note": "No saddle was shown to join these forms. The path is a learned potential's or a straight one, which DFT checked only by single points."}, {"from": "C", "to": "B", "in which": "an atom of N moves 1.99 Å", "top, eV": 2.94}, {"from": "B", "to": "A", "top, eV": null, "note": "No saddle was shown to join these forms. The path is a learned potential's or a straight one, which DFT checked only by single points."}, {"from": "A", "to": "A", "top, eV": null, "note": "No saddle was shown to join these forms. The path is a learned potential's or a straight one, which DFT checked only by single points."}]}, "notes_on_the_results": {"doubts": ["This crystal has empty places, and in the lowest interstitial at least one of its atoms has left its own site, which may take a high barrier. The values assume that such an atom stays near, though it may go off altogether and leave the guest with a vacancy.", "The fixed cell holds 0.60 eV of strain with the highest saddle, and in a larger one its energy would probably be lower by half of that or more.", "The fixed cell holds 0.57 eV of strain with the highest saddle of a further direction, and in a larger one its energy would probably be lower by half of that or more.", "At a limiting saddle it's mostly the host's atoms that move, so its prefactor assumes a quantum of 20 meV for them."]}, "run_times": ["a perfect crystal, relaxed in r²SCAN in VASP, 3 runs (1 to 9 atoms): 60 to 4,619 s each on 32 vCPUs (AMD EPYC).", "a perfect crystal, relaxed in PBEsol in VASP, 2 runs (1 to 9 atoms): 65 to 3,890 s each on 32 vCPUs (AMD EPYC, Intel Xeon).", "a perfect crystal, relaxed in RPBE in VASP, 2 runs (1 to 9 atoms): 53 to 4,510 s each on 32 vCPUs (AMD EPYC).", "a perfect crystal, relaxed in r²SCAN+rVV10 in VASP, 2 runs (1 to 9 atoms): 73 to 2,811 s each on 32 vCPUs (AMD EPYC).", "a reference gas, relaxed in r²SCAN in VASP, with its vibrations, 4 runs (2 atoms): 191 to 381 s each on 16 vCPUs (AMD EPYC, Intel Xeon).", "a reference gas, relaxed in PBEsol in VASP, with its vibrations, 4 runs (2 atoms): 65 to 195 s each on 16 vCPUs (AMD EPYC).", "a reference gas, relaxed in RPBE in VASP, with its vibrations, 4 runs (2 atoms): 65 to 185 s each on 16 vCPUs (AMD EPYC).", "a reference gas, relaxed in r²SCAN+rVV10 in VASP, with its vibrations, 4 runs (2 atoms): 435 to 1,448 s each on 16 vCPUs (AMD EPYC, Intel Xeon).", "single points in r²SCAN and r²SCAN+rVV10 in VASP, with Bader charges by critic2, and r²SCAN's levels on the fine mesh, 5 runs (135 to 136 atoms): 3,198 to 16,582 s each on 32 vCPUs (AMD EPYC, Intel Xeon).", "a PBEsol single point in VASP, on the coarse mesh, 5 runs (135 to 136 atoms): 974 to 1,594 s each on 16 vCPUs (AMD EPYC, Intel Xeon).", "a RPBE single point in VASP, on the coarse mesh, 5 runs (135 to 136 atoms): 943 to 1,345 s each on 16 vCPUs (AMD EPYC, Intel Xeon).", "a search for forms and paths with the learned potential PET-MAD-S 1.6, which only proposes structures (136 atoms): 6,191 s on 8 vCPUs (Intel Xeon).", "a search for forms and paths with the learned potential PET-OMat-S 1.0, which only proposes structures (136 atoms): 3,277 s on 8 vCPUs (AMD EPYC).", "the choice of the next runs, with any further paths from the learned potential PET-MAD-S 1.6, 12 runs: 3 to 276 s each on 4 vCPUs (AMD EPYC, Intel Xeon).", "a r²SCAN single point in VASP, to screen a proposed structure, 111 runs (136 atoms): 668 to 3,495 s each on 16 vCPUs (AMD EPYC, Intel Xeon).", "a r²SCAN relaxation in VASP, with the guest's force constants (136 atoms): 6,247 s on 32 vCPUs (AMD EPYC).", "a r²SCAN search for a saddle in VASP, with the guest's force constants and a descent to its ends, 8 runs (136 atoms): 3,071 to 26,066 s each on 32 vCPUs (AMD EPYC, Intel Xeon).", "the choice of the next runs, with any further paths from the learned potential PET-MAD-S 1.6, 13 runs: 2 to 552 s each on 16 vCPUs (AMD EPYC 9755, Intel Xeon 6975P-C, Intel Xeon Platinum 8488C).", "a loose r²SCAN elastic band in VASP, to start a search for a saddle (136 atoms): 6,579 s on 32 vCPUs (AMD EPYC).", "a learned potential's force constants, which shape the optimiser's steps (136 atoms): 100 s on 16 vCPUs (Intel Xeon Platinum 8488C).", "PBEsol single points in VASP, with and without spin, 2 runs (136 atoms): 2,254 to 2,972 s each on 16 vCPUs (Intel Xeon)."]}